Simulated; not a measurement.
{"formula": "BaAl4As2O12", "space_group": "I4/m", "property": "band gap", "method": {"name": "HSE06, without phonons or spin–orbit coupling, but for the values that name the coupling", "program": "dft"}, "structure": {"cell": {"a": 9.646, "c": 8.463}, "sites": [["Ba", "4e", 0, 0, 0.2157], ["Al", "16i", 0.1499, 0.337, 0.1653], ["As", "8h", 0.1672, 0.6505, 0], ["O", "8h", 0.1565, 0.1989, 0], ["O", "8h", 0.1613, 0.4641, 0], ["O", "16i", 0.0429, 0.6681, 0.1625], ["O", "16i", 0.153, 0.2049, 0.3387]], "relaxed_in": "r²SCAN", "starting_structure": "a guess, made by putting other elements into another crystal's structure, and relaxing or resizing it with learned potentials"}, "values": {"band_gap_eV": 5.92, "gap_type": "direct", "valence_top_at": "Γ", "conduction_bottom_at": "Γ", "least_direct_gap_eV": 5.92, "band_gap_with_spin_orbit_eV": 5.92}, "ground_state": {"method": "r²SCAN", "program": "dft", "energy_above_hull_meV_per_atom": 0, "band_gap_eV": 4.72, "magnetic_order": "none"}, "notes_on_the_results": {"notes": ["Spin–orbit coupling doesn't change the gap in r²SCAN on this structure, and so is taken not to change HSE06's."], "on_the_method": {"known_error": "In our tests on crystals other than halides to which it gave 4 to 6 eV, HSE06 missed 14 measured band gaps by 0.4 eV on average, nearly always too narrow, and 28 edges of absorption by as much, either way."}}, "run_times": {"this_property": ["HSE06 single point with band energies (38 atoms, 3×3×3 k-mesh, bands at 5 k-points): 47 s on 16 vCPUs (AMD EPYC).", "r²SCAN+SOC single point with band energies (38 atoms, 3×3×3 k-mesh, with a search for the band edges over many further k-points): 20 s on 16 vCPUs (AMD EPYC).", "Together these used 18 vCPU-minutes.", "Of these, the runs added for a study of the band edges with spin–orbit coupling (methods run: r²SCAN+SOC) used 5.3 vCPU-minutes.", "A calculation may also rest on runs that weren't added for it."]}}